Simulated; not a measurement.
{"material": "P-3m1 Ge₂Sb₂Te₅(0001) on R-3m KPrS₂(0001)", "family": "junctions of semiconductors and insulators", "design": {"substrate": "KPrS2", "film": "Ge2Sb2Te5", "fit": 1}, "method": "One abrupt interface between two stoichiometric slabs in vacuum, at 0 K, with the film strained to the substrate. Indices are on the axes of each space group's standard setting. Each crystal was relaxed beforehand in r²SCAN+rVV10 in VASP. The learned potential PET-MAD ranked its faces and endings, and with D3 chose the arrangement, and but for magnetic metals and some other magnets set the film's thinning and inner displacements and each slab's far face, which DFT holds as they are. r²SCAN+rVV10 in our DFT code (PAW, 480 eV, dipole correction) relaxed up to 6 Å on each side of the interface, and the same atoms of each slab alone, for up to three pairs of endings. The values are those of the pair with the highest work of separation less the cost of its two cuts, which is the potential's less what the bare slabs gain in DFT. Band edges are those of the unstrained bulk crystals in HSE06, plus any spin–orbit shift from r²SCAN in VASP, lined up by the atoms' potentials in each slab's middle, and followed to the interface along any field there.", "check_against_measurements": {"summary": "The valence offsets were compared with published measurements on 103 pairs, whatever face was measured, and the conduction offsets on 40, many of them derived from measured gaps. They were 0.91 and 0.93 eV off (root mean square). Half of the valence offsets were within 0.38 eV, but 19 missed by over 1 eV, and the worst by 3.9 eV. Sorted afterwards, those with a face that is said to be made neutral by a partly filled plane, or with a warning of a field, did no better than predicting no change, and those with a gap of over 6 eV were about 1.2 eV off. The work and the dipole are unchecked. About a fifth of the library was added after this comparison: most of its magnets, ordered alloys and semimetals, every crystal of over 24 atoms, and those with Pr, Nd or a noble gas.", "properties": {"valence offset": {"bar": "missed, with a mean error in a change of 0.92 eV, against a bar of 0.35 and 1.76 for predicting no change", "least_change_taken_as_resolved": "0.95 eV"}, "conduction offset": {"bar": "missed, with a mean error in a change of 0.70 eV, against a bar of 0.35 and 1.42 for predicting no change", "least_change_taken_as_resolved": "0.95 eV"}}}, "warnings": ["Spin–orbit coupling may close or invert Ge₂Sb₂Te₅'s gap, which these edges don't allow for, so they may be out by a few tenths of an eV.", "The 4f electrons of Pr are held in the core, as for a trivalent atom, by pslibrary's PAW files with an added f projector that was set by agreement with VASP.", "In real KPrS₂, 4f levels can lie inside this gap, which may then be narrower, and neither code has them.", "Ge₂Sb₂Te₅ is a small ordered cell, which stands for a crystal whose mixed atoms are usually disordered. Its gap and band edges may differ from a random one's by a few tenths of an eV.", "Nothing tests how far the two crystals would react in time, or whether this interface could be grown. Other faces, endings or oxygen contents can give very different values."], "caution": "Some of these results are doubtful; see the notes after them.", "substrate": {"formula": "KPrS2", "space_group": "R-3m", "lattice_lengths_A": [4.207, 4.207, 21.896], "face": "(0001)", "cells_in_the_ending": 2, "outer_planes_before_relaxing": "K, S₂ at 2.1 Å", "on_the_relaxed_bare_face": "each element's outermost atom lies at a depth of 0.0 Å for K, 1.7 Å for S and 3.3 Å for Pr", "hse06_gap_eV": 3.08, "r2scan_rvv10_gap_without_spin_orbit_coupling_eV": 2.54, "spin_orbit_coupling_included": true, "bare_ionisation_energy_eV": 2.83, "bare_electron_affinity_eV": -0.24}, "film": {"formula": "Ge2Sb2Te5", "space_group": "P-3m1", "lattice_lengths_A": [4.243, 4.243, 17.33], "face": "(0001)", "cells_in_the_ending": 1, "outer_planes_before_relaxing": "Te, Sb at 1.7 Å", "on_the_relaxed_bare_face": "each element's outermost atom lies at a depth of 0.0 Å for Te, 1.7 Å for Sb and 5.4 Å for Ge", "note": "The lattice lengths are the unstrained crystal's, and the bare levels the strained film's.", "hse06_gap_eV": 0.33, "r2scan_rvv10_gap_without_spin_orbit_coupling_eV": 0.37, "spin_orbit_coupling_included": true, "bare_ionisation_energy_eV": 4.61, "bare_electron_affinity_eV": 4.28}, "fit": "2 cells of Ge₂Sb₂Te₅(0001) on 2 of KPrS₂(0001), with [11-20] along [1-210], in 30.7 Å² and 60 atoms; the film is strained by −0.9% and −0.9% in the plane and +1.0% along its normal", "values": {"valence_offset_eV": -0.24, "conduction_offset_eV": -2.99, "work_of_separation_J_per_m2": 0.23, "shortest_distance_across_A": 3.65, "interface_dipole_eV": 1.53, "alignment": "staggered (type II), with the lower conduction edge in Ge₂Sb₂Te₅ and the higher valence edge in KPrS₂"}, "standard_errors": {"valence_offset_eV": 0.2, "conduction_offset_eV": 0.2, "interface_dipole_eV": 0.2}, "definitions": {"valence_offset_eV": "The film's valence edge less the substrate's.", "conduction_offset_eV": "The film's conduction edge less the substrate's.", "work_of_separation_J_per_m2": "The energy to part the interface into two relaxed slabs, with the film still strained.", "shortest_distance_across_A": "The shortest distance between an atom of the substrate and one of the film.", "interface_dipole_eV": "How far joining raises the film's levels against the substrate's, from where a common vacuum level puts them.", "standard_errors": "Rough allowances for tied endings, a field in a slab, charge in r²SCAN's bands or a semimetal's gap on the k-mesh. They aren't statistical, and leave out the method's own error."}, "search": ["the learned potential PET-MAD, with D3's dispersion, relaxed 32 placings, and has a work of separation of 0.46 J/m² for this one", "KPrS₂(0001) is made neutral by a partly filled outer plane, and ends, before relaxing and in 2 cells of its face, in K, S₂ at 2.1 Å", "Ge₂Sb₂Te₅ ends, before relaxing and in one cell of its face, in Te, Sb at 1.7 Å", "the potential has no spin, and was given La in place of Pr"], "other_endings": [], "bonding": "shortest distance across 3.65 Å (Te–K, the film's atom first); contacts within 1.17 times their covalent radii and 0.7 Å of both atoms' shortest: Te–K 9.8 per nm² at 3.65–3.68 Å", "structure": {"cell_A": [[4.207, 0.0, 0.0], [0.0, 7.287, 0.0], [0.0, 0.0, 69.12]], "symbols": "K S S Pr Pr S S K K S S Pr Pr S S K K S S Pr Pr S S K Te Sb Te Ge Te Ge Te Sb Te Te Sb Te Ge Te Ge Te Sb Te Te Sb Te Ge Te Ge Te Sb Te Te Sb Te Ge Te Ge Te Sb Te", "substrate_atoms": 24, "positions_from_the_learned_potential_A": [[2.1, 3.67, 6.65], [4.2, 2.46, 8.41], [2.1, 6.05, 8.47], [2.1, 1.2, 9.97], [4.2, 4.88, 10.05], [4.21, 0.03, 11.58], [2.1, 3.61, 11.58], [4.21, 2.43, 13.65], [2.1, 6.07, 13.65], [2.1, 1.21, 15.75], [0.0, 4.86, 15.75], [4.21, 7.29, 17.3], [2.1, 3.64, 17.3], [2.1, 6.07, 18.85], [4.21, 2.43, 18.85], [2.1, 1.21, 20.95], [4.21, 4.86, 20.95], [0.0, 7.26, 22.97], [2.1, 3.67, 22.96], [2.1, 6.09, 24.62], [4.21, 2.41, 24.52], [0.0, 4.82, 26.11], [2.1, 1.24, 26.04], [2.11, 3.6, 28.01], [2.11, 1.19, 62.47], [0.01, 7.26, 60.75], [0.01, 2.4, 58.72], [2.11, 1.19, 57.05], [0.01, 7.26, 55.32], [0.01, 2.4, 53.58], [2.11, 1.19, 51.9], [0.01, 7.26, 49.85], [0.01, 2.4, 48.13], [2.11, 1.19, 44.99], [0.01, 7.26, 43.27], [0.01, 2.4, 41.22], [2.11, 1.19, 39.55], [0.01, 7.26, 37.81], [0.01, 2.4, 36.07], [2.11, 1.19, 34.38], [0.01, 7.24, 32.38], [0.01, 2.39, 30.65], [0.01, 4.83, 62.47], [2.11, 3.61, 60.75], [2.11, 6.05, 58.72], [0.01, 4.83, 57.05], [2.11, 3.62, 55.32], [2.11, 6.05, 53.58], [0.01, 4.83, 51.9], [2.11, 3.62, 49.85], [2.11, 6.05, 48.13], [0.01, 4.83, 44.99], [2.11, 3.62, 43.27], [2.11, 6.05, 41.22], [0.01, 4.83, 39.55], [2.11, 3.62, 37.81], [2.11, 6.05, 36.07], [0.01, 4.83, 34.37], [2.11, 3.65, 32.37], [2.11, 6.07, 30.62]], "relaxed_positions_A": [[2.1, 3.67, 6.65], [4.2, 2.46, 8.41], [2.1, 6.05, 8.47], [2.1, 1.2, 9.97], [4.2, 4.88, 10.05], [4.21, 0.03, 11.58], [2.1, 3.61, 11.58], [4.21, 2.43, 13.65], [2.1, 6.07, 13.65], [2.1, 1.21, 15.75], [0.0, 4.86, 15.75], [4.21, 7.29, 17.3], [2.1, 3.64, 17.3], [2.1, 6.07, 18.85], [4.21, 2.43, 18.85], [2.1, 1.21, 20.95], [4.21, 4.86, 20.95], [0.0, 7.26, 23.04], [2.1, 3.66, 23.02], [2.1, 6.09, 24.63], [4.21, 2.41, 24.55], [0.0, 4.83, 26.14], [2.1, 1.23, 26.09], [2.11, 3.6, 27.93], [2.12, 1.19, 62.49], [0.01, 7.26, 60.77], [0.01, 2.4, 58.74], [2.11, 1.19, 57.07], [0.01, 7.26, 55.33], [0.01, 2.4, 53.59], [2.11, 1.19, 51.92], [0.01, 7.26, 49.87], [0.01, 2.4, 48.15], [2.11, 1.19, 45.01], [0.01, 7.26, 43.29], [0.01, 2.4, 41.24], [2.11, 1.19, 39.56], [0.01, 7.26, 37.83], [0.01, 2.4, 36.09], [2.11, 1.2, 34.39], [0.01, 7.26, 32.39], [0.01, 2.4, 30.67], [0.01, 4.83, 62.49], [2.11, 3.61, 60.77], [2.11, 6.04, 58.74], [0.01, 4.83, 57.07], [2.11, 3.62, 55.33], [2.11, 6.05, 53.59], [0.01, 4.83, 51.92], [2.11, 3.62, 49.87], [2.11, 6.05, 48.15], [0.01, 4.83, 45.01], [2.11, 3.62, 43.29], [2.11, 6.05, 41.24], [0.01, 4.83, 39.56], [2.11, 3.62, 37.83], [2.11, 6.05, 36.09], [0.01, 4.84, 34.38], [2.11, 3.67, 32.37], [2.11, 6.09, 30.63]], "largest_force_eV_per_A": 0.014}, "notes_on_the_results": {"warnings": ["KPrS₂'s bare levels, and so the dipole, are those of its partly filled plane, and may be far from a real surface's. So may the line-up, where the crystals hardly bond.", "In r²SCAN's narrower gaps the two crystals' bands overlap, so charge that passes between them may make the offsets too small."]}, "run_times": ["structure search with the learned potential PET-MAD and D3 (60 atoms): 127 s on 16 vCPUs (AMD EPYC).", "r²SCAN+rVV10 potentials and edges of a bulk crystal in our DFT code, 2 runs (4 to 9 atoms): 5 to 9 s each on 16 vCPUs (AMD EPYC).", "HSE06 band edges of a bulk crystal in our DFT code (4 atoms): 12 s on 16 vCPUs (AMD EPYC).", "HSE06 band edges of a bulk crystal in our DFT code (9 atoms): 17 s on 16 vCPUs (AMD EPYC).", "r²SCAN+rVV10 relaxation of a slab in our DFT code, 3 runs (24 to 60 atoms): 27 to 341 s each on 16 vCPUs (AMD EPYC).", "r²SCAN+rVV10 single point of a slab in our DFT code, 3 runs (24 to 60 atoms): 24 to 186 s each on 16 vCPUs (AMD EPYC, Intel Xeon)."]}